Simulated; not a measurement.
{"formula": "Fr2LiMnH6", "space_group": "P-3m1", "property": "orbital make-up of the electronic states", "method": {"name": "r²SCAN, with Löwdin's projections of the states", "program": "our DFT code", "known_error": "In our tests on 61 crystals, our DFT code and VASP agreed within 0.05 eV on a centre and 1 point on a share nine times in ten, but another choice of orbitals often changes a share by 10 to 60% of itself, and typically moves a centre by 0.1 eV, or by 0.3 for an early metal's d and 0.7 for a metal's p."}, "notes": ["Our DFT code projects the states on free atoms' orbitals, made orthogonal by Löwdin's method, and our own script averages over energy, so counts and shares are approximate.", "A shell's centre is the mean energy of the middle 80% of its filled states, over all its element's atoms, and its marks are the means around their 10% and 90% points. Its count includes its share of the bonds, so a formally empty shell has one too.", "Energies are from the valence-band top, and states are counted down to −12 eV. A shell may have gaps between its marks, so its centre is a mean and needn't be a level. Weight in a distant band can pull a mark far out, and the centre too.", "The shares of the highest filled and the lowest empty state are means over any states that are degenerate with them. Those within 0.3 eV can differ, since a flatter band nearby can outweigh that state.", "The rest of the states lies in shells that aren't named, such as most elements' outer s, or in no orbital, as between the atoms. Most metals' empty p shells aren't projected on, so their neighbours' counts and shares take in part of that weight.", "The values leave out spin–orbit coupling.", "The remaining notes are on the crystal's structure and ground state.", "Nearly all the compounds of Fr from which the hull is built are copies of like elements' compounds, so a missing competing phase is likelier than usual.", "r²SCAN can choose the wrong magnetic order, or give one to a crystal that really has none."], "caution": "The crystal's structure or ground state is in some doubt; see the notes after the results.", "values": {"filled_shells": {"Mn 3d": {"electrons_per_atom": 5.8, "centre_eV": -2.44, "lower_mark_eV": -4.1, "upper_mark_eV": -0.1}, "H 1s": {"electrons_per_atom": 1.4, "centre_eV": -3.67, "lower_mark_eV": -6.1, "upper_mark_eV": -2.9}}, "shares_within_0.3_eV_of_the_valence_band_top_percent": {"Mn 3d": 92, "H 1s": 1, "the rest": 7}, "shares_within_0.3_eV_of_the_conduction_band_bottom_percent": {"Mn 3d": 78, "H 1s": 4, "the rest": 18}, "shares_of_the_highest_filled_state_percent": {"Mn 3d": 91, "H 1s": 1, "the rest": 8}, "shares_of_the_lowest_empty_state_percent": {"Mn 3d": 71, "H 1s": 2, "the rest": 27}}, "structure": {"cell": {"a": 6.339, "c": 4.928}, "sites": [["Fr", "2d", "1/3", "2/3", 0.2356], ["Li", "1a", 0, 0, 0], ["Mn", "1b", 0, 0, 0.5], ["H", "6i", 0.1223, 0.8777, 0.7019]], "relaxed_in": "r²SCAN", "starting_structure": "a guess, made by putting other elements into another crystal's structure, with its cell estimated from like compounds, by learned potentials and a fit to DFT's volumes"}, "ground_state": {"method": "r²SCAN", "program": "our DFT code", "energy_above_hull_meV_per_atom": 0, "magnetic_order": "antiferromagnetic", "kind_of_order_is_decided_in_this_method": false}, "notes_on_the_results": {"notes": ["The remaining notes are on the crystal's structure and ground state.", "The magnetic order is undecided, since the lowest states are too close to rank with confidence.", "The gap depends on the order: in r²SCAN and on the same k-points, another state, with a net moment of 2.0 μB per formula unit, has a gap that is 0.06 eV narrower.", "A non-collinear magnetic order, of which none was calculated, is likely to be lower.", "Without a U, the gap in r²SCAN of a compound with moments on an open d shell can be several times too narrow."]}, "run_times": {"this_property": ["Our DFT code, r²SCAN single point with density of states (20 atoms, 90 k-points, 495-point k-mesh for the density of states, spin-polarised): 24 s on 16 vCPUs (AMD EPYC)."]}}